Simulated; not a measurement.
{"series": "On NiCl₂(10-14), one Ni atom takes one CNCH₃ after another", "what_changes": "their number", "about": "These values are gathered from the members' own records, and the series may have further members that aren't given here. A pair of members is compared in the methods that have both. The methods disagree on it if two put it in opposite orders, each by more than any stated margin, and it's otherwise too close to tell if one is within that margin. Signs are counted likewise. A percentage is null where the mean size is within the margin. Agreement between methods doesn't show that they're right.", "quantities": [{"quantity": "the energy to take up the last ligand, in eV", "methods_and_checks": ["A model of a step in thermal atomic layer etching. Materials and reagents are varied systematically, so this pair needn't be a known or workable etch. Each value is the energy of its equation's right side less the left, so a large positive one is a very unfavourable step. What isn't in square brackets is a gas. Each gas is the one written molecule, though some would condense or form dimers, as those of Al and Ga do strongly. Plane-wave PAW DFT, with no zero-point terms. Learned potentials proposed the structures, r²SCAN+rVV10 converged them, and any other method is a single point on those. RPBE has no dispersion term, so can put a state that dispersion binds, as it does a large adsorbed molecule, far too high. This sort of step hasn't been checked against measurements on surfaces. With two or more ligands on the atom, one search alone can miss a far lower form. "], "members": [{"member": "1", "note": "[surface] + CNCH₃ → [Ni with 1 CNCH₃].", "r²SCAN+rVV10": -1.2, "HSE06-D3(BJ)": -1.04, "rev-vdW-DF2": -1.17, "RPBE": -0.75, "ωB97M-V": -0.99}, {"member": "2", "note": "[Ni with 1 CNCH₃] + CNCH₃ → [Ni with 2 CNCH₃]. With 2 CNCH₃, 1 of the surface's own Cl has gone to a new site, and that state's energy includes this, on which the methods can differ much.", "r²SCAN+rVV10": -0.76, "HSE06-D3(BJ)": -0.65, "rev-vdW-DF2": -0.72, "RPBE": 0.01, "ωB97M-V": -0.61}], "agreement": {"margin": 0.03, "all methods but RPBE": {"on_each_member's_sign": {"agree": 2, "disagree": 0}, "on_each_pair's_order": {"agree": 1, "disagree": 0}}, "all methods": {"on_each_member's_sign": {"agree": 1, "disagree": 0, "too_close_to_tell": 1}, "on_each_pair's_order": {"agree": 1, "disagree": 0}}, "HSE06-D3(BJ) against r²SCAN+rVV10": {"on_each_member's_sign": {"agree": 2, "disagree": 0}, "on_each_pair's_order": {"agree": 1, "disagree": 0}, "mean_difference": 0.135, "mean_absolute_difference_as_percent_of_the_mean_size": 13.8, "mean_absolute_difference_in_changes_between_members_as_percent_of_their_mean_size": 11.4}, "rev-vdW-DF2 against r²SCAN+rVV10": {"on_each_member's_sign": {"agree": 2, "disagree": 0}, "on_each_pair's_order": {"agree": 1, "disagree": 0}, "mean_difference": 0.035, "mean_absolute_difference_as_percent_of_the_mean_size": 3.6, "mean_absolute_difference_in_changes_between_members_as_percent_of_their_mean_size": 2.3}, "ωB97M-V against r²SCAN+rVV10": {"on_each_member's_sign": {"agree": 2, "disagree": 0}, "on_each_pair's_order": {"agree": 1, "disagree": 0}, "mean_difference": 0.18, "mean_absolute_difference_as_percent_of_the_mean_size": 18.4, "mean_absolute_difference_in_changes_between_members_as_percent_of_their_mean_size": 13.6}, "RPBE against r²SCAN+rVV10": {"on_each_member's_sign": {"agree": 1, "disagree": 0, "too_close_to_tell": 1}, "on_each_pair's_order": {"agree": 1, "disagree": 0}, "mean_difference": 0.61, "mean_absolute_difference_as_percent_of_the_mean_size": 62.2, "mean_absolute_difference_in_changes_between_members_as_percent_of_their_mean_size": 72.7}}}, {"quantity": "the energy for the atom to leave with its ligands, in eV", "methods_and_checks": ["A model of a step in thermal atomic layer etching. Materials and reagents are varied systematically, so this pair needn't be a known or workable etch. Each value is the energy of its equation's right side less the left, so a large positive one is a very unfavourable step. What isn't in square brackets is a gas. Each gas is the one written molecule, though some would condense or form dimers, as those of Al and Ga do strongly. Plane-wave PAW DFT, with no zero-point terms. Learned potentials proposed the structures, r²SCAN+rVV10 converged them, and any other method is a single point on those. RPBE has no dispersion term, so can put a state that dispersion binds, as it does a large adsorbed molecule, far too high. This sort of step hasn't been checked against measurements on surfaces. With two or more ligands on the atom, one search alone can miss a far lower form. "], "members": [{"member": "1", "note": "[Ni with 1 CNCH₃] → [vacancy] + NiCl₂(CNCH₃). In r²SCAN+rVV10 another spin of NiCl₂(CNCH₃) lies within 0.3 eV, which the other methods didn't calculate and may prefer.", "r²SCAN+rVV10": 3.22, "HSE06-D3(BJ)": 3.11, "rev-vdW-DF2": 2.65, "RPBE": 1.07, "ωB97M-V": 3.34}, {"member": "2", "note": "[Ni with 2 CNCH₃] → [vacancy] + NiCl₂(CNCH₃)₂. With 2 CNCH₃, 1 of the surface's own Cl has gone to a new site, and that state's energy includes this, on which the methods can differ much. In r²SCAN+rVV10 another spin of NiCl₂(CNCH₃)₂ lies within 0.3 eV, which the other methods didn't calculate and may prefer. The Ni ion's spin changes, on which methods differ much.", "r²SCAN+rVV10": 2.54, "HSE06-D3(BJ)": 2.61, "rev-vdW-DF2": 1.56, "RPBE": -0.25, "ωB97M-V": 2.94}], "agreement": {"margin": 0.03, "all methods but RPBE": {"on_each_member's_sign": {"agree": 2, "disagree": 0}, "on_each_pair's_order": {"agree": 1, "disagree": 0}}, "all methods": {"on_each_member's_sign": {"agree": 1, "disagree": 1}, "on_each_pair's_order": {"agree": 1, "disagree": 0}}, "HSE06-D3(BJ) against r²SCAN+rVV10": {"on_each_member's_sign": {"agree": 2, "disagree": 0}, "on_each_pair's_order": {"agree": 1, "disagree": 0}, "mean_difference": -0.02, "mean_absolute_difference_as_percent_of_the_mean_size": 3.1, "mean_absolute_difference_in_changes_between_members_as_percent_of_their_mean_size": 26.5}, "rev-vdW-DF2 against r²SCAN+rVV10": {"on_each_member's_sign": {"agree": 2, "disagree": 0}, "on_each_pair's_order": {"agree": 1, "disagree": 0}, "mean_difference": -0.775, "mean_absolute_difference_as_percent_of_the_mean_size": 26.9, "mean_absolute_difference_in_changes_between_members_as_percent_of_their_mean_size": 60.3}, "ωB97M-V against r²SCAN+rVV10": {"on_each_member's_sign": {"agree": 2, "disagree": 0}, "on_each_pair's_order": {"agree": 1, "disagree": 0}, "mean_difference": 0.26, "mean_absolute_difference_as_percent_of_the_mean_size": 9.0, "mean_absolute_difference_in_changes_between_members_as_percent_of_their_mean_size": 41.2}, "RPBE against r²SCAN+rVV10": {"on_each_member's_sign": {"agree": 1, "disagree": 1}, "on_each_pair's_order": {"agree": 1, "disagree": 0}, "mean_difference": -2.47, "mean_absolute_difference_as_percent_of_the_mean_size": 85.8, "mean_absolute_difference_in_changes_between_members_as_percent_of_their_mean_size": 94.1}}}, {"quantity": "the energy of the whole removal from this site, in eV", "methods_and_checks": ["A model of a step in thermal atomic layer etching. Materials and reagents are varied systematically, so this pair needn't be a known or workable etch. Each value is the energy of its equation's right side less the left, so a large positive one is a very unfavourable step. What isn't in square brackets is a gas. Each gas is the one written molecule, though some would condense or form dimers, as those of Al and Ga do strongly. Plane-wave PAW DFT, with no zero-point terms. Learned potentials proposed the structures, r²SCAN+rVV10 converged them, and any other method is a single point on those. RPBE has no dispersion term, so can put a state that dispersion binds, as it does a large adsorbed molecule, far too high. This sort of step hasn't been checked against measurements on surfaces. With two or more ligands on the atom, one search alone can miss a far lower form. "], "members": [{"member": "1", "note": "[surface] + CNCH₃ → [vacancy] + NiCl₂(CNCH₃). In r²SCAN+rVV10 another spin of NiCl₂(CNCH₃) lies within 0.3 eV, which the other methods didn't calculate and may prefer.", "r²SCAN+rVV10": 2.02, "HSE06-D3(BJ)": 2.07, "rev-vdW-DF2": 1.47, "RPBE": 0.32, "ωB97M-V": 2.35}, {"member": "2", "note": "[surface] + 2 CNCH₃ → [vacancy] + NiCl₂(CNCH₃)₂. In r²SCAN+rVV10 another spin of NiCl₂(CNCH₃)₂ lies within 0.3 eV, which the other methods didn't calculate and may prefer. The Ni ion's spin changes, on which methods differ much.", "r²SCAN+rVV10": 0.59, "HSE06-D3(BJ)": 0.92, "rev-vdW-DF2": -0.34, "RPBE": -0.99, "ωB97M-V": 1.33}], "agreement": {"margin": 0.03, "all methods but RPBE": {"on_each_member's_sign": {"agree": 1, "disagree": 1}, "on_each_pair's_order": {"agree": 1, "disagree": 0}}, "all methods": {"on_each_member's_sign": {"agree": 1, "disagree": 1}, "on_each_pair's_order": {"agree": 1, "disagree": 0}}, "HSE06-D3(BJ) against r²SCAN+rVV10": {"on_each_member's_sign": {"agree": 2, "disagree": 0}, "on_each_pair's_order": {"agree": 1, "disagree": 0}, "mean_difference": 0.19, "mean_absolute_difference_as_percent_of_the_mean_size": 14.6, "mean_absolute_difference_in_changes_between_members_as_percent_of_their_mean_size": 19.6}, "rev-vdW-DF2 against r²SCAN+rVV10": {"on_each_member's_sign": {"agree": 1, "disagree": 1}, "on_each_pair's_order": {"agree": 1, "disagree": 0}, "mean_difference": -0.74, "mean_absolute_difference_as_percent_of_the_mean_size": 56.7, "mean_absolute_difference_in_changes_between_members_as_percent_of_their_mean_size": 26.6}, "ωB97M-V against r²SCAN+rVV10": {"on_each_member's_sign": {"agree": 2, "disagree": 0}, "on_each_pair's_order": {"agree": 1, "disagree": 0}, "mean_difference": 0.535, "mean_absolute_difference_as_percent_of_the_mean_size": 41.0, "mean_absolute_difference_in_changes_between_members_as_percent_of_their_mean_size": 28.7}, "RPBE against r²SCAN+rVV10": {"on_each_member's_sign": {"agree": 1, "disagree": 1}, "on_each_pair's_order": {"agree": 1, "disagree": 0}, "mean_difference": -1.64, "mean_absolute_difference_as_percent_of_the_mean_size": 125.7, "mean_absolute_difference_in_changes_between_members_as_percent_of_their_mean_size": 8.4}}}, {"quantity": "the energy of the whole removal from the bulk crystal, in eV", "methods_and_checks": ["A model of a step in thermal atomic layer etching. Materials and reagents are varied systematically, so this pair needn't be a known or workable etch. Each value is the energy of its equation's right side less the left, so a large positive one is a very unfavourable step. What isn't in square brackets is a gas. Each gas is the one written molecule, though some would condense or form dimers, as those of Al and Ga do strongly. Plane-wave PAW DFT, with no zero-point terms. Learned potentials proposed the structures, r²SCAN+rVV10 converged them, and any other method is a single point on those. RPBE has no dispersion term, so can put a state that dispersion binds, as it does a large adsorbed molecule, far too high. This sort of step hasn't been checked against measurements on surfaces. With two or more ligands on the atom, one search alone can miss a far lower form. "], "members": [{"member": "1", "note": "[Ni's share of the crystal] + CNCH₃ → NiCl₂(CNCH₃). In r²SCAN+rVV10 another spin of NiCl₂(CNCH₃) lies within 0.3 eV, which the other methods didn't calculate and may prefer.", "r²SCAN+rVV10": 1.21, "HSE06-D3(BJ)": 1.32, "rev-vdW-DF2": 0.76, "RPBE": -0.18, "ωB97M-V": 1.51}, {"member": "2", "note": "[Ni's share of the crystal] + 2 CNCH₃ → NiCl₂(CNCH₃)₂. In r²SCAN+rVV10 another spin of NiCl₂(CNCH₃)₂ lies within 0.3 eV, which the other methods didn't calculate and may prefer. The Ni ion's spin changes, on which methods differ much.", "r²SCAN+rVV10": -0.22, "HSE06-D3(BJ)": 0.17, "rev-vdW-DF2": -1.05, "RPBE": -1.49, "ωB97M-V": 0.49}], "agreement": {"margin": 0.03, "all methods but RPBE": {"on_each_member's_sign": {"agree": 1, "disagree": 1}, "on_each_pair's_order": {"agree": 1, "disagree": 0}}, "all methods": {"on_each_member's_sign": {"agree": 0, "disagree": 2}, "on_each_pair's_order": {"agree": 1, "disagree": 0}}, "HSE06-D3(BJ) against r²SCAN+rVV10": {"on_each_member's_sign": {"agree": 1, "disagree": 1}, "on_each_pair's_order": {"agree": 1, "disagree": 0}, "mean_difference": 0.25, "mean_absolute_difference_as_percent_of_the_mean_size": 35.0, "mean_absolute_difference_in_changes_between_members_as_percent_of_their_mean_size": 19.6}, "rev-vdW-DF2 against r²SCAN+rVV10": {"on_each_member's_sign": {"agree": 2, "disagree": 0}, "on_each_pair's_order": {"agree": 1, "disagree": 0}, "mean_difference": -0.64, "mean_absolute_difference_as_percent_of_the_mean_size": 89.5, "mean_absolute_difference_in_changes_between_members_as_percent_of_their_mean_size": 26.6}, "ωB97M-V against r²SCAN+rVV10": {"on_each_member's_sign": {"agree": 1, "disagree": 1}, "on_each_pair's_order": {"agree": 1, "disagree": 0}, "mean_difference": 0.505, "mean_absolute_difference_as_percent_of_the_mean_size": 70.6, "mean_absolute_difference_in_changes_between_members_as_percent_of_their_mean_size": 28.7}, "RPBE against r²SCAN+rVV10": {"on_each_member's_sign": {"agree": 1, "disagree": 1}, "on_each_pair's_order": {"agree": 1, "disagree": 0}, "mean_difference": -1.33, "mean_absolute_difference_as_percent_of_the_mean_size": 186.0, "mean_absolute_difference_in_changes_between_members_as_percent_of_their_mean_size": 8.4}}}]}